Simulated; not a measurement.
{"formula": "BaHf2O5", "space_group": "C2/m", "property": "band gap", "method": {"name": "HSE06, without phonons or spin–orbit coupling, but for the values that name the coupling", "program": "dft"}, "notes": ["The change that spin–orbit coupling makes to the gap is from HSE06 made self-consistent with it.", "Coordinates of k are in the reciprocal axes of the conventional cell."], "structure": {"cell": {"a": 18.239, "b": 4.098, "c": 9.808, "beta": 102.3}, "sites": [["Ba", "2a", 0, 0, 0], ["Ba", "4i", 0.1484, 0, 0.4995], ["Hf", "4i", 0.2919, 0, 0.1292], ["Hf", "4i", 0.3421, 0, 0.8177], ["Hf", "4i", 0.462, 0, 0.2918], ["O", "2d", 0, 0.5, 0.5], ["O", "4i", 0.0379, 0, 0.7226], ["O", "4i", 0.1765, 0, 0.1612], ["O", "4i", 0.2371, 0, 0.8993], ["O", "4i", 0.297, 0, 0.6213], ["O", "4i", 0.3501, 0, 0.3193], ["O", "4i", 0.3872, 0, 0.0605], ["O", "4i", 0.4489, 0, 0.8077]], "relaxed_in": "r²SCAN", "starting_structure": "a guess, made by putting other elements into another crystal's structure, and relaxing or resizing it with learned potentials"}, "values": {"band_gap_eV": 5.11, "gap_type": "indirect", "valence_top_at": "zone-boundary point k = (0.5, 0.5, −0.5)", "conduction_bottom_at": "zone-boundary point k = (1, 0, −0.5)", "least_direct_gap_eV": 5.47, "least_direct_gap_at": "zone-boundary point k = (1, 0, −0.5)", "band_gap_with_spin_orbit_eV": 5.11, "least_direct_gap_with_spin_orbit_eV": 5.45}, "ground_state": {"method": "r²SCAN", "program": "dft", "energy_above_hull_meV_per_atom": 93, "band_gap_eV": 4.1, "band_gap_with_spin_orbit_eV": 4.09, "magnetic_order": "none"}, "notes_on_the_results": {"on_the_method": {"known_error": "In our tests on crystals other than halides to which it gave 4 to 6 eV, HSE06 missed 14 measured band gaps by 0.4 eV on average, nearly always too narrow, and 28 edges of absorption by as much, either way."}}, "run_times": {"this_property": ["HSE06 single point with band energies, 2 runs (24 atoms): 43 s (15 k-points, bands at 2 k-points) and 45 s (25 k-points, bands at 5 k-points) on 16 vCPUs (AMD EPYC).", "HSE06+SOC single point with band energies (24 atoms, 15 k-points, bands at 2 k-points): 6.4 min on 8 vCPUs (AMD EPYC).", "Together these used 74 vCPU-minutes."]}}